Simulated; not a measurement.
{"material": "I4₁md NbAs(101) on I4₁/amd ThSiO₄(100)", "family": "metals on semiconductors and insulators", "design": {"substrate": "ThSiO4", "film": "NbAs", "fit": 1}, "method": "One abrupt interface between two stoichiometric slabs in vacuum, at 0 K, with the film strained to the substrate. Indices are on the axes of each space group's standard setting. Each crystal was relaxed beforehand in r²SCAN+rVV10 in VASP. The learned potential PET-MAD ranked its faces and endings, and with D3 chose the arrangement, and but for magnetic metals and some other magnets set the film's thinning and inner displacements and each slab's far face, which DFT holds as they are. r²SCAN+rVV10 in our DFT code (PAW, 480 eV, dipole correction) relaxed up to 6 Å on each side of the interface, and the same atoms of each slab alone, for up to three pairs of endings. The values are those of the pair with the highest work of separation less the cost of its two cuts, which is the potential's less what the bare slabs gain in DFT. Band edges are those of the unstrained bulk crystals in HSE06, plus any spin–orbit shift from r²SCAN in VASP, lined up by the atoms' potentials in each slab's middle, and followed to the interface along any field there.", "check_against_measurements": {"summary": "The barriers were compared with published measurements on 249 pairs, whatever face was measured and with a pair's two barriers related by its measured gap, and were 0.45 eV off for electrons and 0.53 for holes (root mean square), with the largest misses on wide gaps. Their differences between two substrates under one metal beat predicting none, though for electrons only narrowly without the gaps of over 5 eV, but those between two metals on one substrate didn't: they were 0.44 eV off against 0.38, though 70% of those measured at 0.2 eV or more had the right sign. The works were compared with those of 62 pairs, mostly from liquid drops on ceramics or glass and then raised by 28% (the median by which the solid metals' calculated surface energies exceed their liquids' measured surface tensions), and were 0.76 J/m² too high on average, most of all on nitrides, SiC and diamond, and their differences were worse than predicting none (1.04 against 0.54 J/m²). The dipole is unchecked. Where two metals' barriers were calculated to differ by 0.65 eV or more, the measured difference was typically a third of that, so a ranking of metals is the calculation's, and may not hold in real contacts. The 25 electron barriers that were calculated at 0.6 eV or less, with 1.5 eV or more for holes, were 0.5 eV too low on average. About a fifth of the library was added after this comparison: most of its magnets, ordered alloys and semimetals, every crystal of over 24 atoms, and those with Pr, Nd or a noble gas. Eleven electron barriers with those metals, seven of them Cr's, were then 0.77 eV off, or 0.43 without Cr on BN, which was 2.2 eV too low. Three more were stopped unfinished.", "properties": {"electron barrier": {"bar": "missed, with an error in a change of substrate of 0.63 eV, against a bar of 0.40 and 1.31 for predicting no change", "least_change_taken_as_resolved": "0.65 eV"}, "hole barrier": {"bar": "missed, with an error in a change of substrate of 0.80 eV, against a bar of 0.40 and 1.71 for predicting no change", "least_change_taken_as_resolved": "0.8 eV"}}, "failed": {"a barrier's change between two metals on one substrate": "an error of 0.44 eV, against a bar of 0.40 and 0.38 for predicting no change", "work of separation": "an error in a change of 1.04 J/m², against a bar of 0.45 and 0.54 for predicting no change"}}, "known_limit": "Against measurements of liquid metals on crystals with a gap, this method's works of separation did worse than predicting no change. They are those of ideal, clean faces, and can be many times the measured ones, above all on diamond, SiC and nitrides. Our DFT code often warns that a k-mesh, which is shifted off Γ, lacks the crystal's symmetry. For 107 bulk crystals with that warning, the HSE06 gaps were within 0.1 eV of VASP's. Its effect on the slabs is untested.", "warnings": ["Nothing tests how far the two crystals would react in time, or whether this interface could be grown. Other faces, endings or oxygen contents can give very different values."], "substrate": {"formula": "ThSiO4", "space_group": "I4_1/amd", "lattice_lengths_A": [7.125, 7.125, 6.331], "face": "(100)", "cells_in_the_ending": 1, "outer_planes_before_relaxing": "O₂, Th₂Si₂O₄ at 1.3 Å, O₂ at 2.5 Å", "on_the_relaxed_bare_face": "each element's outermost atom lies at a depth of 0.0 Å for O, 1.1 Å for Si and 1.2 Å for Th", "hse06_gap_eV": 6.8, "r2scan_rvv10_gap_without_spin_orbit_coupling_eV": 5.6, "spin_orbit_coupling_included": true, "bare_ionisation_energy_eV": 8.25, "bare_electron_affinity_eV": 1.44}, "film": {"formula": "NbAs", "space_group": "I4_1md", "lattice_lengths_A": [3.454, 3.454, 11.718], "face": "(101)", "cells_in_the_ending": 1, "outer_planes_before_relaxing": "As, Nb at 0.6 Å, Nb at 1.4 Å, As at 2.5 Å", "on_the_relaxed_bare_face": "each element's outermost atom lies at a depth of 0.0 Å for As and 0.7 Å for Nb", "note": "The lattice lengths are the unstrained crystal's, and the bare levels the strained film's.", "bare_work_function_eV": 4.51}, "fit": "4 cells of NbAs(101) on 2 of ThSiO₄(100), with [010] along [010], in 90.2 Å² and 208 atoms; the film is strained by +3.6% and +3.1% in the plane and −2.5% along its normal", "values": {"electron_barrier_eV": 2.3, "hole_barrier_eV": 4.51, "work_of_separation_J_per_m2": 1.5, "shortest_distance_across_A": 2.12, "interface_dipole_eV": 0.77}, "standard_errors": {}, "definitions": {"electron_barrier_eV": "The substrate's conduction edge less the Fermi level.", "hole_barrier_eV": "The Fermi level less the substrate's valence edge.", "work_of_separation_J_per_m2": "The energy to part the interface into two relaxed slabs, with the film still strained.", "shortest_distance_across_A": "The shortest distance between an atom of the substrate and one of the film.", "interface_dipole_eV": "How far joining raises the film's levels against the substrate's, from where a common vacuum level puts them."}, "search": ["the learned potential PET-MAD, with D3's dispersion, relaxed 32 placings of 2 pairs of endings, and has a work of separation of 1.60 J/m² for this one", "ThSiO₄ ends, before relaxing and in one cell of its face, in O₂, Th₂Si₂O₄ at 1.3 Å, O₂ at 2.5 Å", "NbAs ends, before relaxing and in one cell of its face, in As, Nb at 0.6 Å, Nb at 1.4 Å, As at 2.5 Å"], "other_endings": ["in the same DFT with NbAs ending in As, As at 0.8 Å, Nb at 1.4 Å, Nb at 2.2 Å, which ranks 1.00 J/m² behind: electron barrier 3.31 eV, hole barrier 3.49 eV, dipole +0.53 eV and work of separation 0.72 J/m², with a bare work function of 5.29 eV for NbAs and As–O nearest across (its joined cell's furthest atom, of As, moved 0.21 Å)"], "bonding": "shortest distance across 2.12 Å (Nb–O, the film's atom first); contacts within 1.17 times their covalent radii and 0.7 Å of both atoms' shortest: Nb–O 4.4 per nm² at 2.12–2.14 Å, As–Th 4.4 per nm² at 3.04–3.19 Å", "structure": {"cell_A": [[0.0, 7.124, 0.0], [-12.661, 0.0, 0.0], [0.0, 0.0, 48.0]], "symbols": "O O Th Th Si Si O O O O O O O O Th Th Si Si O O O O O O O O Th Th Si Si O O O O O O O O Th Th Si Si O O O O O O O O Th Th Si Si O O O O O O O O Th Th Si Si O O O O O O O O Th Th Si Si O O O O O O O O Th Th Si Si O O O O O O O O Th Th Si Si O O O O O O O O Th Th Si Si O O O O O O O O Th Th Si Si O O O O O O O O Th Th Si Si O O O O O O As Nb Nb As As Nb Nb As As Nb Nb As As Nb Nb As As Nb Nb As As Nb Nb As As Nb Nb As As Nb Nb As As Nb Nb As As Nb Nb As As Nb Nb As As Nb Nb As As Nb Nb As As Nb Nb As As Nb Nb As As Nb Nb As", "substrate_atoms": 144, "positions_from_the_learned_potential_A": [[-1.15, 3.56, 7.14], [-0.44, 7.12, 7.14], [-4.87, 7.12, 8.33], [-3.05, 3.56, 8.33], [-12.65, 3.56, 8.25], [-1.6, 7.12, 8.25], [-5.23, 2.32, 8.23], [-2.68, 1.24, 8.24], [-5.23, 4.8, 8.23], [-2.68, 5.88, 8.23], [-0.61, 7.12, 9.6], [-0.97, 3.56, 9.61], [-4.24, 7.12, 10.59], [-3.68, 3.56, 10.59], [-1.57, 3.56, 11.86], [-6.35, 7.12, 11.86], [-3.18, 7.12, 11.84], [-4.74, 3.56, 11.84], [-2.14, 5.86, 11.86], [-5.78, 4.82, 11.86], [-2.14, 1.26, 11.86], [-5.78, 2.3, 11.86], [-3.7, 3.56, 13.11], [-4.21, 0.0, 13.11], [-1.04, 3.56, 14.15], [-0.54, 0.0, 14.15], [-4.75, 0.0, 15.41], [-3.17, 3.56, 15.41], [-6.33, 3.56, 15.41], [-1.58, 0.0, 15.41], [-5.29, 2.3, 15.41], [-2.63, 1.26, 15.41], [-5.29, 4.82, 15.41], [-2.63, 5.86, 15.41], [-0.54, 0.0, 16.67], [-1.04, 3.56, 16.67], [-4.21, 0.0, 17.71], [-3.7, 3.56, 17.71], [-1.58, 3.56, 18.97], [-6.33, 0.0, 18.97], [-3.17, 0.0, 18.97], [-4.75, 3.56, 18.97], [-2.12, 5.86, 18.97], [-5.79, 4.82, 18.97], [-2.12, 1.26, 18.97], [-5.79, 2.3, 18.97], [-3.7, 3.56, 20.23], [-4.21, 0.0, 20.23], [-1.04, 3.56, 21.27], [-0.54, 0.0, 21.27], [-4.75, 7.11, 22.51], [-3.17, 3.56, 22.5], [-6.34, 3.55, 22.54], [-1.59, 7.12, 22.52], [-5.29, 2.3, 22.54], [-2.63, 1.25, 22.54], [-5.3, 4.81, 22.56], [-2.64, 5.86, 22.51], [-0.54, 7.1, 23.78], [-1.08, 3.59, 23.79], [-4.19, 7.08, 24.84], [-3.65, 3.61, 24.82], [-1.61, 3.58, 26.07], [-6.3, 0.02, 26.03], [-3.13, 0.08, 26.08], [-4.8, 3.62, 25.97], [-2.11, 5.93, 26.15], [-5.88, 4.83, 25.88], [-2.08, 1.31, 25.96], [-5.79, 2.33, 25.84], [-3.88, 3.79, 27.32], [-4.14, 0.3, 27.33], [-7.48, 3.56, 7.14], [-6.77, 7.12, 7.14], [-11.2, 7.12, 8.33], [-9.38, 3.56, 8.33], [-6.32, 3.56, 8.25], [-7.93, 7.12, 8.25], [-11.56, 2.32, 8.23], [-9.01, 1.24, 8.24], [-11.56, 4.8, 8.23], [-9.01, 5.88, 8.23], [-6.94, 7.12, 9.6], [-7.3, 3.56, 9.61], [-10.57, 7.12, 10.59], [-10.01, 3.56, 10.59], [-7.9, 3.56, 11.86], [-0.02, 7.12, 11.86], [-9.51, 7.12, 11.84], [-11.07, 3.56, 11.84], [-8.47, 5.86, 11.86], [-12.11, 4.82, 11.86], [-8.47, 1.26, 11.86], [-12.11, 2.3, 11.86], [-10.03, 3.56, 13.11], [-10.54, 0.0, 13.11], [-7.37, 3.56, 14.15], [-6.87, 0.0, 14.15], [-11.08, 0.0, 15.41], [-9.5, 3.56, 15.41], [0.0, 3.56, 15.41], [-7.91, 0.0, 15.41], [-11.62, 2.3, 15.41], [-8.96, 1.26, 15.41], [-11.62, 4.82, 15.41], [-8.96, 5.86, 15.41], [-6.87, 0.0, 16.67], [-7.37, 3.56, 16.67], [-10.54, 0.0, 17.71], [-10.03, 3.56, 17.71], [-7.91, 3.56, 18.97], [0.0, 0.0, 18.97], [-9.5, 0.0, 18.97], [-11.08, 3.56, 18.97], [-8.45, 5.86, 18.97], [-12.12, 4.82, 18.97], [-8.45, 1.26, 18.97], [-12.12, 2.3, 18.97], [-10.03, 3.56, 20.23], [-10.54, 0.0, 20.23], [-7.37, 3.56, 21.27], [-6.87, 0.0, 21.27], [-11.08, 7.12, 22.51], [-9.5, 3.56, 22.5], [-0.01, 3.57, 22.54], [-7.92, 7.12, 22.52], [-11.63, 2.3, 22.56], [-8.97, 1.25, 22.52], [-11.62, 4.82, 22.55], [-8.96, 5.87, 22.54], [-6.87, 0.02, 23.78], [-7.42, 3.53, 23.79], [-10.52, 0.03, 24.84], [-9.98, 3.5, 24.83], [-7.94, 3.52, 26.07], [-12.63, 7.09, 26.03], [-9.46, 7.02, 26.08], [-11.13, 3.48, 25.97], [-8.41, 5.79, 25.96], [-12.12, 4.77, 25.85], [-8.44, 1.17, 26.15], [-12.21, 2.27, 25.88], [-10.22, 3.31, 27.32], [-10.48, 6.79, 27.34], [-6.92, 2.64, 40.86], [-4.75, 2.63, 39.62], [-7.48, 4.42, 38.96], [-3.14, 4.42, 38.52], [-6.1, 2.64, 37.53], [-3.62, 2.64, 36.56], [-6.58, 4.42, 35.68], [-2.19, 4.42, 35.22], [-5.1, 2.64, 34.35], [-2.65, 2.65, 33.33], [-5.57, 4.39, 32.47], [-7.49, 2.6, 32.06], [-4.08, 2.56, 31.1], [-7.9, 4.35, 30.22], [-4.64, 4.22, 29.24], [-6.6, 2.58, 28.81], [-0.59, 4.42, 40.86], [-11.09, 4.42, 39.62], [-1.14, 6.2, 38.96], [-9.48, 6.2, 38.52], [-12.43, 4.42, 37.53], [-9.95, 4.42, 36.56], [-0.25, 6.2, 35.68], [-8.52, 6.2, 35.22], [-11.43, 4.42, 34.35], [-8.98, 4.41, 33.32], [-11.9, 6.25, 32.46], [-1.16, 4.46, 32.07], [-10.41, 4.5, 31.09], [-1.54, 6.26, 30.21], [-11.06, 6.31, 29.29], [-0.27, 4.5, 28.82], [-6.92, 6.21, 40.86], [-4.75, 6.2, 39.62], [-7.48, 0.86, 38.96], [-3.14, 0.86, 38.52], [-6.1, 6.2, 37.53], [-3.62, 6.2, 36.56], [-6.58, 0.86, 35.68], [-2.19, 0.86, 35.22], [-5.1, 6.2, 34.35], [-2.65, 6.21, 33.32], [-5.57, 0.82, 32.46], [-7.5, 6.16, 32.06], [-4.07, 6.11, 31.06], [-7.87, 0.8, 30.21], [-4.73, 0.77, 29.29], [-6.56, 6.07, 28.88], [-0.59, 0.86, 40.86], [-11.09, 0.85, 39.62], [-1.14, 2.64, 38.96], [-9.48, 2.64, 38.52], [-12.43, 0.86, 37.53], [-9.95, 0.86, 36.56], [-0.25, 2.64, 35.68], [-8.52, 2.64, 35.22], [-11.43, 0.86, 34.35], [-8.98, 0.85, 33.32], [-11.9, 2.68, 32.47], [-1.16, 0.9, 32.06], [-10.4, 0.96, 31.06], [-1.58, 2.72, 30.22], [-10.99, 2.84, 29.24], [-0.24, 1.0, 28.88]], "relaxed_positions_A": [[-1.15, 3.56, 7.14], [-0.44, 7.12, 7.14], [-4.87, 7.12, 8.33], [-3.05, 3.56, 8.33], [-12.65, 3.56, 8.25], [-1.6, 7.12, 8.25], [-5.23, 2.32, 8.23], [-2.68, 1.24, 8.24], [-5.23, 4.8, 8.23], [-2.68, 5.88, 8.23], [-0.61, 7.12, 9.6], [-0.97, 3.56, 9.61], [-4.24, 7.12, 10.59], [-3.68, 3.56, 10.59], [-1.57, 3.56, 11.86], [-6.35, 7.12, 11.86], [-3.18, 7.12, 11.84], [-4.74, 3.56, 11.84], [-2.14, 5.86, 11.86], [-5.78, 4.82, 11.86], [-2.14, 1.26, 11.86], [-5.78, 2.3, 11.86], [-3.7, 3.56, 13.11], [-4.21, 0.0, 13.11], [-1.04, 3.56, 14.15], [-0.54, 0.0, 14.15], [-4.75, 0.0, 15.41], [-3.17, 3.56, 15.41], [-6.33, 3.56, 15.41], [-1.58, 0.0, 15.41], [-5.29, 2.3, 15.41], [-2.63, 1.26, 15.41], [-5.29, 4.82, 15.41], [-2.63, 5.86, 15.41], [-0.54, 0.0, 16.67], [-1.04, 3.56, 16.67], [-4.21, 0.0, 17.71], [-3.7, 3.56, 17.71], [-1.58, 3.56, 18.97], [-6.33, 0.0, 18.97], [-3.17, 0.0, 18.97], [-4.75, 3.56, 18.97], [-2.12, 5.86, 18.97], [-5.79, 4.82, 18.97], [-2.12, 1.26, 18.97], [-5.79, 2.3, 18.97], [-3.7, 3.56, 20.23], [-4.21, 0.0, 20.23], [-1.04, 3.56, 21.27], [-0.54, 0.0, 21.27], [-4.75, 7.12, 22.53], [-3.17, 3.56, 22.52], [-6.35, 3.55, 22.56], [-1.59, 7.12, 22.53], [-5.29, 2.3, 22.55], [-2.63, 1.25, 22.54], [-5.31, 4.82, 22.56], [-2.64, 5.86, 22.52], [-0.54, 7.1, 23.79], [-1.09, 3.59, 23.8], [-4.21, 7.09, 24.85], [-3.66, 3.62, 24.83], [-1.64, 3.58, 26.14], [-6.31, 0.02, 26.07], [-3.14, 0.08, 26.08], [-4.82, 3.62, 25.97], [-2.12, 5.93, 26.15], [-5.89, 4.85, 25.91], [-2.1, 1.32, 25.95], [-5.81, 2.33, 25.84], [-3.9, 3.77, 27.32], [-4.16, 0.29, 27.34], [-7.48, 3.56, 7.14], [-6.77, 7.12, 7.14], [-11.2, 7.12, 8.33], [-9.38, 3.56, 8.33], [-6.32, 3.56, 8.25], [-7.93, 7.12, 8.25], [-11.56, 2.32, 8.23], [-9.01, 1.24, 8.24], [-11.56, 4.8, 8.23], [-9.01, 5.88, 8.23], [-6.94, 7.12, 9.6], [-7.3, 3.56, 9.61], [-10.57, 7.12, 10.59], [-10.01, 3.56, 10.59], [-7.9, 3.56, 11.86], [-0.02, 7.12, 11.86], [-9.51, 7.12, 11.84], [-11.07, 3.56, 11.84], [-8.47, 5.86, 11.86], [-12.11, 4.82, 11.86], [-8.47, 1.26, 11.86], [-12.11, 2.3, 11.86], [-10.03, 3.56, 13.11], [-10.54, 0.0, 13.11], [-7.37, 3.56, 14.15], [-6.87, 0.0, 14.15], [-11.08, 0.0, 15.41], [-9.5, 3.56, 15.41], [0.0, 3.56, 15.41], [-7.91, 0.0, 15.41], [-11.62, 2.3, 15.41], [-8.96, 1.26, 15.41], [-11.62, 4.82, 15.41], [-8.96, 5.86, 15.41], [-6.87, 0.0, 16.67], [-7.37, 3.56, 16.67], [-10.54, 0.0, 17.71], [-10.03, 3.56, 17.71], [-7.91, 3.56, 18.97], [0.0, 0.0, 18.97], [-9.5, 0.0, 18.97], [-11.08, 3.56, 18.97], [-8.45, 5.86, 18.97], [-12.12, 4.82, 18.97], [-8.45, 1.26, 18.97], [-12.12, 2.3, 18.97], [-10.03, 3.56, 20.23], [-10.54, 0.0, 20.23], [-7.37, 3.56, 21.27], [-6.87, 0.0, 21.27], [-11.08, 7.13, 22.53], [-9.5, 3.56, 22.52], [-0.02, 3.57, 22.56], [-7.92, 7.13, 22.53], [-11.64, 2.31, 22.56], [-8.97, 1.26, 22.52], [-11.62, 4.82, 22.55], [-8.96, 5.87, 22.54], [-6.87, 0.02, 23.79], [-7.42, 3.53, 23.8], [-10.54, 0.02, 24.85], [-9.99, 3.49, 24.83], [-7.97, 3.52, 26.14], [-12.64, 7.08, 26.07], [-9.47, 7.02, 26.08], [-11.15, 3.48, 25.98], [-8.43, 5.79, 25.95], [-12.14, 4.77, 25.85], [-8.45, 1.18, 26.16], [-12.22, 2.26, 25.91], [-10.23, 3.34, 27.33], [-10.49, 6.82, 27.34], [-6.89, 2.65, 40.93], [-4.73, 2.64, 39.68], [-7.45, 4.43, 39.03], [-3.12, 4.43, 38.59], [-6.07, 2.65, 37.59], [-3.59, 2.65, 36.63], [-6.56, 4.43, 35.75], [-2.16, 4.43, 35.28], [-5.07, 2.65, 34.42], [-2.63, 2.66, 33.38], [-5.54, 4.4, 32.52], [-7.47, 2.62, 32.11], [-4.06, 2.58, 31.16], [-7.89, 4.37, 30.24], [-4.6, 4.25, 29.29], [-6.58, 2.57, 28.85], [-0.56, 4.44, 40.93], [-11.06, 4.43, 39.68], [-1.11, 6.21, 39.03], [-9.45, 6.21, 38.59], [-12.4, 4.43, 37.59], [-9.92, 4.43, 36.63], [-0.22, 6.21, 35.75], [-8.49, 6.21, 35.28], [-11.4, 4.43, 34.42], [-8.96, 4.42, 33.38], [-11.88, 6.25, 32.52], [-1.14, 4.46, 32.11], [-10.39, 4.51, 31.15], [-1.54, 6.27, 30.24], [-11.01, 6.32, 29.34], [-0.26, 4.51, 28.85], [-6.89, 6.22, 40.93], [-4.73, 6.21, 39.68], [-7.45, 0.87, 39.03], [-3.12, 0.87, 38.59], [-6.07, 6.21, 37.59], [-3.59, 6.21, 36.63], [-6.56, 0.87, 35.75], [-2.16, 0.87, 35.28], [-5.07, 6.21, 34.42], [-2.63, 6.22, 33.37], [-5.55, 0.83, 32.52], [-7.48, 6.18, 32.11], [-4.06, 6.13, 31.12], [-7.87, 0.81, 30.24], [-4.67, 0.77, 29.34], [-6.57, 6.08, 28.91], [-0.56, 0.87, 40.93], [-11.06, 0.86, 39.68], [-1.11, 2.65, 39.03], [-9.45, 2.65, 38.59], [-12.4, 0.87, 37.59], [-9.92, 0.87, 36.63], [-0.22, 2.65, 35.75], [-8.49, 2.65, 35.28], [-11.4, 0.87, 34.42], [-8.96, 0.86, 33.37], [-11.87, 2.68, 32.52], [-1.15, 0.9, 32.11], [-10.39, 0.95, 31.12], [-1.57, 2.72, 30.25], [-10.94, 2.83, 29.28], [-0.24, 1.01, 28.91]], "largest_force_eV_per_A": 0.028}, "run_times": ["structure search with the learned potential PET-MAD and D3 (208 atoms): 584 s on 16 vCPUs (AMD EPYC).", "r²SCAN+rVV10 potentials and edges of a bulk crystal in our DFT code (12 atoms): 6 s on 16 vCPUs (AMD EPYC).", "HSE06 band edges of a bulk crystal in our DFT code (12 atoms): 11 s on 16 vCPUs (AMD EPYC).", "r²SCAN+rVV10 relaxation of a slab in our DFT code, 5 runs (64 to 208 atoms): 59 to 728 s each on 16 vCPUs (AMD EPYC, Intel Xeon).", "r²SCAN+rVV10 single point of a slab in our DFT code, 2 runs (208 atoms): 390 to 456 s each on 60 vCPUs (AMD EPYC, Intel Xeon).", "r²SCAN+rVV10 single point of a slab in our DFT code, 3 runs (64 to 144 atoms): 44 to 190 s each on 16 vCPUs (AMD EPYC)."]}